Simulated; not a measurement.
{"property": "local vibrational modes of a defect", "host": "rhombohedral LaAlO₃", "formula": "LaAlO3", "defect": "N on a site of O paired with Si on a site of Al", "symbol": "N_O–Si_Al", "charge": "+1", "space_group_of_the_host": "R-3c", "series": ["Local modes of N on a site of O paired with another defect, in rhombohedral LaAlO₃", "Local modes of N_O–Si_Al in rhombohedral LaAlO₃, by charge", "Local modes of N_O–Si_Al(+1) across hosts"], "method": "Every value is calculated by DFT, and not measured, in the plane-wave PAW program VASP 6.6.1, and is in the meta-GGA r²SCAN unless it's under another method's name. The cell has 80 sites, on the lattice of r²SCAN in our DFT code, with one mean-value k-point, a cutoff of 500 eV and the PAW files Al, La_GW, N_GW_new, O_GW_new and Si. Its charge has a uniform background, and its forces no correction for that. Each run began with a rough one in PBEsol, from neutral atoms, whose mismatch in charge can set off a BRMIX warning there. The form and spin that it starts from were the lowest at this charge in HSE06, in a search of many sites, shapes and spins in our DFT code, on an earlier build, in which this charge is stable for some Fermi levels. That leaves out states whose carrier spreads into the host's bands. Such a search misses a lower form in about 4% of cases. r²SCAN relaxed that start, and moved each light atom (Si#2 and N#1) by ±0.02 Å along three axes. The other force constants began as the perfect supercell's in r²SCAN, with guessed springs for new bonds. Those that a local mode needs were then calculated, by further moves along it, until at least 95% of it lay along calculated moves. That analysis is by our own code. To compare methods, the screened hybrid HSE06 and the GGAs PBEsol and RPBE were each set to relax the defect in that cell, and to move one light atom there along its stiffest axis. All keep that one lattice. Each method's own would change its values. There is no dispersion term, spin–orbit coupling, temperature or zero-point expansion of the lattice.", "lab_check": "For modes of heavier atoms, r²SCAN passed a check against 45 measured lines in semiconductors, with none in an oxide. It found no mode for one. Its harmonic values of the rest were 2.0% off on average and 9% at worst, and its changes between defects in one host were 8% off, with the right sign in 269 of the 270 that were over 3%. HSE06 was about 2% off, and PBEsol and RPBE 3 to 4% too low. Over both H and heavier atoms, 45 isotope shifts were 4.6% off. Most of the measured lines were read in abstracts, reviews and tables, and no mode in a gap of the host's bands was among them.", "known_error": "In 95 defects in oxides, nitrides and other crystals with wide gaps, a cell of about twice this size changed local modes by 0.5% on average and 2.6% at most, but for one that relaxed otherwise. A 2×2×2 k-mesh changed those of about 120 defects by 0.2% on average and 3% at most. Harder PAW files at 950 eV changed 115 defects' modes by 0.5% on average and 7% at most. Moving every atom changed three defects' by at most 0.2%. A mode near a band's edge can count as local in one cell and not in another, and one can be missed if it's weakly localised, above all in a gap, or if it lies mostly on a displaced neighbour. Under 1,000 cm⁻¹ HSE06's values, which come from its forces, are now and then rough. ", "definitions": "A local mode here lies outside the perfect crystal's phonon bands (over 1% above their top, or in a gap and 2.5% clear of them), and has at least 30% of its kinetic energy on the light atoms and their neighbours. The defect's other atoms may have modes of their own, which are given apart, and only where they were calculated and lie over 2% above the bands. The point group is that of the atoms within about 3 Å of the defect, to 0.05 Å. Modes that it makes degenerate are given as one, at their mean, since the cell's shape and its k-points can split them, and can lower the point group too. Wavenumbers are harmonic unless they're called anharmonic, and are for each element's commonest isotope. Whether a mode shows in infrared absorption or Raman scattering isn't calculated. A light atom's force constants and own wavenumbers are with every other atom held, along its three principal axes, and aren't lines of a spectrum. Its quartiles are those of the wavenumbers among which its kinetic energy along that axis is shared once all atoms move. Inside the host's bands these are rough, since they rest mostly on the perfect crystal's force constants, and are no sharp lines. A small v is a vacancy.", "structure_in_r²SCAN": {"shape": "One N lies on a 6-fold site of O, with 1 Si at 1.84 Å, 1 Al at 2.01 Å, 3 O at 2.54 to 2.61 Å and 3 La at 2.60 to 2.71 Å. One Si lies on a 6-fold site of Al, with 5 O at 1.80 to 1.84 Å and 1 N at 1.84 Å. Those two atoms are 1.84 Å apart.", "point_group": "C1", "atoms_Å": {"N#1": "0.000 0.000 0.000", "Si#2": "-0.006 -1.573 -0.946", "O#3": "-0.008 -3.128 -1.849", "O#4": "-1.227 -0.864 -2.073", "O#5": "1.212 -2.217 0.225", "O#6": "1.341 -0.976 -2.043", "O#7": "-1.357 -2.226 0.119", "Al#8": "-0.010 1.569 1.264", "La#9": "0.010 1.600 -2.052", "La#10": "-2.698 -0.001 0.178", "La#11": "2.702 0.016 0.157"}, "largest_force_left_eV/Å": 0.003}, "electrons_in_r²SCAN": {"net_spin_μB": 1, "moments_in_the_atoms'_spheres_μB": {"N#1": 0.55, "O#5": 0.05}, "least_gap_within_one_spin_at_the_k_point_eV": 1.17, "energies_of_other_net_spins_above_it_unrelaxed_eV": {"3 μB": 4.46}}, "top_of_the_host's_phonon_bands_in_r²SCAN": "767 cm⁻¹, from the force constants of a perfect cell of 160 sites. Those lack the long-range field of the longest longitudinal optical waves, which may lie higher, or in a gap. Without that field a gap among the optical bands can also close, and a mode in it then isn't listed.", "local_modes": "In r²SCAN none was found about Si#2 and N#1, whose motion is shared among the host's own modes, or only weakly localised.", "light_atoms_in_r²SCAN": [{"atom": "Si#2", "neighbours_Å": {"O#3": 1.798, "O#4": 1.807, "O#5": 1.808, "N#1": 1.835, "O#6": 1.837, "O#7": 1.84}, "principal_axes": [{"axis": "0.00 0.86 0.52", "force_constant_eV/Å²": 28.8, "own_wavenumber_cm⁻¹": 529, "quartiles_cm⁻¹": [370, 500, 640]}, {"axis": "0.78 -0.32 0.54", "force_constant_eV/Å²": 22.7, "own_wavenumber_cm⁻¹": 469, "quartiles_cm⁻¹": [350, 480, 540]}, {"axis": "0.63 0.40 -0.67", "force_constant_eV/Å²": 20.0, "own_wavenumber_cm⁻¹": 441, "quartiles_cm⁻¹": [350, 430, 490]}]}, {"atom": "N#1", "neighbours_Å": {"Si#2": 1.835, "Al#8": 2.015, "La#9": 2.602, "La#10": 2.704, "La#11": 2.707}, "principal_axes": [{"axis": "0.01 -0.85 -0.52", "force_constant_eV/Å²": 21.9, "own_wavenumber_cm⁻¹": 653, "quartiles_cm⁻¹": [560, 680, 760]}, {"axis": "-0.03 -0.52 0.85", "force_constant_eV/Å²": 11.6, "own_wavenumber_cm⁻¹": 475, "quartiles_cm⁻¹": [380, 480, 580]}, {"axis": "1.00 -0.01 0.03", "force_constant_eV/Å²": 7.99, "own_wavenumber_cm⁻¹": 394, "quartiles_cm⁻¹": [270, 380, 420]}]}], "own_wavenumber_of_N#1_along_its_stiffest_axis": {"by_method_cm⁻¹": {"r²SCAN": 653, "HSE06": 641, "PBEsol": 647, "RPBE": 659}, "methods'_range_as_%_of_their_mean": 2.7}, "bonds_by_method_Å": {"mean from Si#2 to O#3, O#4, O#5, O#6 and O#7": {"r²SCAN": 1.818, "HSE06": 1.815, "PBEsol": 1.825, "RPBE": 1.825}, "N#1–Si#2": {"r²SCAN": 1.835, "HSE06": 1.84, "PBEsol": 1.833, "RPBE": 1.833}}, "host_crystal": {"primitive_cell_Å": ["-2.6844 1.5498 4.3704", "-2.6844 -1.5498 -4.3704", "0.0000 -3.0997 4.3704"], "supercell_matrices": {"80 sites": [[0, 0, 2], [2, 0, 0], [0, 2, 0]]}}, "run_times": ["r²SCAN relaxation, force constants and local modes, in VASP, in the small cell (80 atoms): 15,445 s on 16 vCPUs (AMD EPYC).", "HSE06 relaxation and displacements, in VASP, in the small cell (80 atoms): 7,063 s on 32 vCPUs (AMD EPYC).", "PBEsol relaxation and displacements, in VASP, in the small cell (80 atoms): 1,793 s on 16 vCPUs (AMD EPYC).", "RPBE relaxation and displacements, in VASP, in the small cell (80 atoms): 1,680 s on 16 vCPUs (AMD EPYC).", "r²SCAN single point at another spin, in VASP, in the small cell (80 atoms): 396 s on 16 vCPUs (AMD EPYC)."]}